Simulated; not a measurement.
{"reaction": "ScBr3 + (CH3)2NNH2 → Sc(CH3N(CH3)NH)Br2 + HBr", "what": "Protolysis in the gas: the CH3N(CH3)NH of (CH3)2NNH2 takes the place of Br on Sc, and that leaves with its H.", "about": "One reaction of two uncharged molecules in the gas. The first is a precursor for atomic layer or chemical vapour deposition, a fragment of one or the product of its earlier exchanges, and the other a co-reactant, etchant, by-product or radical that it may meet. Such reactions run where doses overlap, and are only analogues of those on a surface. The reaction was listed by rule, so the same pair may react faster in another way, and its molecules may never have been made. Each is taken as a monomer, though some, such as BH3 and many of Al's, dimerise. Formulas show which atoms are joined, and no multiple bonds.", "method": {"program": "PySCF 2.15.1, in Gaussian basis sets with density fitting. Elements beyond Kr have scalar-relativistic core potentials, and lighter ones no relativity.", "search": "The learned potential OrbMol-v2 searched each molecule's shapes, conformers and spins. It sought the path from random guesses with the bonds half made, and by drawing the free molecules together, and followed each saddle down on both sides. Isomers of one complex are taken to interconvert freely.", "structures": "The lowest few forms of each molecule and the lowest path's saddles were relaxed in ωB97X-D3(BJ), in def2-TZVP with def2-SVP on C and H. So were that path's intermediates, and the reactants' complex and the deepest one where the potential binds them by over 34 kJ/mol, in one whole spin. That functional also gave the harmonic vibrations (by finite differences), the dipoles, the Mayer bond orders and the Hirshfeld charges, whose free atoms are spherical, spin-restricted Hartree–Fock ones.", "energies": "Single points on those structures in def2-TZVPD, with no counterpoise correction. ωB97M-V is the main method, and each molecule has the spin that is lowest in it. Open shells are unrestricted, and so is a singlet saddle, pair's complex or molecule with a partly filled d shell, where ωB97X-D3(BJ) finds that lower. Those states were tested for stability only in that functional, from which the others start. The d⁰ molecules of Cr, Ru and Os were tested too, unless a doubt says otherwise, but are taken as open shells only where all four functionals prefer that by 8 kJ/mol or more, since exact exchange favours it. Other singlet molecules are restricted and untested. r²SCAN has no exact exchange, and usually puts barriers too low. Spin–orbit coupling is left out, but for the levels of free O, OH and halogen atoms, which are from separate first-order PBE0 runs in our DFT code.", "CCSD(T)": "On restricted Hartree–Fock orbitals with a frozen core, in def2-TZVPP, plus MP2's change on going to def2-QZVPP. It isn't extrapolated to a complete basis. Transition metals' outer s and p shells, and the d shells of Ga to Br and In to I, are correlated in these valence bases with no counterpoise correction, which overbinds their saddles and complexes (by up to 26 kJ/mol, or 39%, in a few tests in MP2).", "thermal_terms": "Ideal gases at 1 bar, of rigid rotors with unscaled harmonic vibrations, each in one conformer. The entropy of modes under about 100 cm⁻¹ is damped by Grimme's formula. All the methods share these terms.", "rates": "Transition-state theory from the free reactants over each saddle, with Eckart's tunnelling. That is in series with their meeting, as hard spheres 5 Å across, and with the products' parting, by detailed balance with such a meeting (or for a single product, with its falling apart at kT/h). They're forward rates, in the limit of high pressure, with any complex in a steady state. An error of 10 kJ/mol changes one eightfold at 300 °C. The shared entropies' error can be tenfold too, and isn't in the spread."}, "known_errors": ["Against measurements on small molecules, ωB97M-V missed three of our five marks. Its reaction enthalpies are off by 7 kJ/mol on average (8%) in 27 cases with no transition metal, which passed, and by 20 (24%) in 14 with one, which missed. Its 16 rates of abstraction are off threefold on average, which passed. Its 12 other rates are off twentyfold, and their changes between like cases by 106%, which missed. The worst are its only two of transition metals: Ti(NMe2)4 with NH3 is ten million times too slow, for no known reason, and Fe(CO)4 with H2, which changes spin, 20,000 times too fast. Its 20 activation energies are off by 7 kJ/mol (42%), which missed. In that order CCSD(T), which lacks that Ti case, is off by 6%, 16%, elevenfold, eightfold and 21%. Four more cases have no calculated rate. Nearly all the rates are of silanes and germanes, and none is of Mo, W, Ru, Rh or Ir, nor of an exchange between centres, a silylation, an addition to an oxo or a transfer of O.", "In 47 random cases with a rate, most of them small, a separate search from other random starts gave one over ten times higher in 1 (2%), by 300,000 times, and over ten times lower in 2.", "DFT refines only the potential's lowest saddle for a stage, unless that fails. "], "molecules": {"ScBr3": {"spin": "singlet", "reacting_bonds": ["Sc–Br 2.41 Å, order 1.12"], "charges_e": ["Sc +0.59"], "dipole_D": 0.01, "symmetry_number": 6}, "(CH3)2NNH2": {"spin": "singlet", "reacting_bonds": ["H–N 1.01 Å, order 0.99"], "dipole_D": 1.7, "symmetry_number": 1}, "Sc(CH3N(CH3)NH)Br2": {"spin": "singlet", "reacting_bonds": ["Sc–N 1.94 Å, order 0.84; summed over that group's 2 donor atoms, 1.28"], "charges_e": ["Sc +0.55"], "dipole_D": 5.96, "symmetry_number": 1}, "HBr": {"spin": "singlet", "reacting_bonds": ["H–Br 1.42 Å, order 0.99"], "dipole_D": 0.95, "symmetry_number": 1}}, "reaction_enthalpy_at_298_K_kJ_mol": {"ωB97M-V": 5.6, "PW6B95-D3(BJ)": 10.0, "PBE0-D3(BJ)": 10.9, "r²SCAN-D4": 10.9, "CCSD(T)": -1.2, "range": "12.1 kJ/mol, of values near zero", "signs": "too near zero to tell"}, "of_which_zero_point_kJ_mol": -14.7, "reaction_entropy_at_298_K_J_mol_K": -21.8, "ωB97M-V_reaction_free_energy_at_1_bar_kJ_mol": {"100 °C": 13.9, "200 °C": 16.1, "300 °C": 18.0, "400 °C": 19.8}, "paths": [{"whole_spin": "singlet", "tries": 64, "path": "The lowest found. A lower one may exist.", "stages": [{"no_barrier": "On the potential the free products can fall together into the reactants' complex with no barrier. ωB97X-D3(BJ) single points at 21 places on that approach, from +2 to -232 kJ/mol over those molecules in their lowest spins, show none over 4 kJ/mol, though one between two of them wouldn't show, and that functional and basis tend to bind more than ωB97M-V does."}], "lowest_complexes_found": [{"what": "the reactants' complex", "enthalpy_over_the_free_reactants_at_298_K_kJ_mol": {"ωB97M-V": -186.6, "PW6B95-D3(BJ)": -181.9, "PBE0-D3(BJ)": -184.5, "r²SCAN-D4": -183.1, "range": "4.7 kJ/mol, 3% of their mean size", "signs": "agree"}, "entropy_at_298_K_J_mol_K": -170.0, "parting": ["Sc–Br 2.48 Å, order 0.94", "H–N 1.02 Å, order 0.94"], "forming": ["Sc–N 2.21 Å, order 0.39; summed over that group's 2 donor atoms, 0.68", "H–Br 2.91 Å, order 0.00"], "charge_on_the_first_reactants_atoms_e": -0.47}]}], "rates": {"no_saddle": "The methods enter only by the reaction's free energy, so their agreement says nothing of the rate's error.", "°C": [100, 200, 300, 400], "log10_rate_constant_cm3_per_molecule_and_s": {"ωB97M-V": [-11.5, -11.3, -11.1, -11.0], "PW6B95-D3(BJ)": [-12.1, -11.8, -11.5, -11.3], "PBE0-D3(BJ)": [-12.2, -11.9, -11.6, -11.4], "r²SCAN-D4": [-12.2, -11.9, -11.6, -11.4], "CCSD(T)": [-10.6, -10.6, -10.5, -10.5], "range": [1.6, 1.3, 1.1, 0.9]}, "ωB97M-V_log10_chance_per_collision": [-2.0, -1.8, -1.7, -1.6], "ωB97M-V_limited_at_300_°C_by": "the products' parting, so this is only a ceiling, and the need to line up can make the real rate far lower"}, "doubts": ["Some of these results are doubtful; see the notes after them."], "notes_on_the_results": {"doubts": ["At 100 °C and 1 bar a complex's free energy in ωB97M-V is 122 kJ/mol under both the free reactants' and the products'. So once collisions have cooled it the pair can be held there, and the products may come far more slowly than this rate, which counts only free reactants."]}, "run_times": ["search over shapes, conformers and spins, with the learned potential OrbMol-v2, 4 runs (2 to 14 atoms): 14 to 27 s each on 4 vCPUs (AMD EPYC, Intel Xeon).", "ωB97X-D3(BJ) relaxations and vibrations, and single points in four functionals, in PySCF, 2 runs (4 to 14 atoms): 132 to 922 s each on 8 vCPUs (AMD EPYC).", "ωB97X-D3(BJ) relaxations and vibrations, and single points in four functionals, in PySCF, 2 runs (2 to 12 atoms): 10 to 291 s each on 4 vCPUs (AMD EPYC).", "search for a reaction's path, with the learned potential OrbMol-v2 (16 atoms): 192 s on 16 vCPUs (Intel Xeon).", "ωB97X-D3(BJ) single points along a path, in PySCF (16 atoms): 520 s on 16 vCPUs (AMD EPYC).", "ωB97X-D3(BJ) relaxation of a complex, its vibrations, and single points in four functionals, in PySCF (16 atoms): 1,928 s on 16 vCPUs (AMD EPYC).", "CCSD(T) in a triple-zeta basis, and MP2 in that and a quadruple-zeta one, in PySCF, 2 runs (4 to 12 atoms): 346 to 357 s each on 8 vCPUs (AMD EPYC).", "CCSD(T) in a triple-zeta basis, and MP2 in that and a quadruple-zeta one, in PySCF (14 atoms): 3,143 s on 32 vCPUs (Intel Xeon).", "CCSD(T) in a triple-zeta basis, and MP2 in that and a quadruple-zeta one, in PySCF (2 atoms): 6 s on 4 vCPUs (AMD EPYC)."]}